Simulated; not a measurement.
{"material": "P-6m2 InSe(0001) on P-3m1 SnSe₂(0001)", "family": "junctions of semiconductors and insulators", "design": {"substrate": "SnSe2", "film": "InSe P-6m2", "fit": 1}, "method": "One abrupt interface between two stoichiometric slabs in vacuum, at 0 K, with the film strained to the substrate. Indices are on the axes of each space group's standard setting. Each crystal was relaxed beforehand in r²SCAN+rVV10 in VASP. The learned potential PET-MAD ranked its faces and endings, and with D3 chose the arrangement, and but for magnetic metals and some other magnets set the film's thinning and inner displacements and each slab's far face, which DFT holds as they are. r²SCAN+rVV10 in our DFT code (PAW, 480 eV, dipole correction) relaxed up to 6 Å on each side of the interface, and the same atoms of each slab alone, for up to three pairs of endings. The values are those of the pair with the highest work of separation less the cost of its two cuts, which is the potential's less what the bare slabs gain in DFT. Band edges are those of the unstrained bulk crystals in HSE06, plus any spin–orbit shift from r²SCAN in VASP, lined up by the atoms' potentials in each slab's middle, and followed to the interface along any field there.", "check_against_measurements": {"summary": "The valence offsets were compared with published measurements on 103 pairs, whatever face was measured, and the conduction offsets on 40, many of them derived from measured gaps. They were 0.91 and 0.93 eV off (root mean square). Half of the valence offsets were within 0.38 eV, but 19 missed by over 1 eV, and the worst by 3.9 eV. Sorted afterwards, those with a face that is said to be made neutral by a partly filled plane, or with a warning of a field, did no better than predicting no change, and those with a gap of over 6 eV were about 1.2 eV off. The work and the dipole are unchecked. About a fifth of the library was added after this comparison: most of its magnets, ordered alloys and semimetals, every crystal of over 24 atoms, and those with Pr, Nd or a noble gas.", "properties": {"valence offset": {"bar": "missed, with a mean error in a change of 0.92 eV, against a bar of 0.35 and 1.76 for predicting no change", "least_change_taken_as_resolved": "0.95 eV"}, "conduction offset": {"bar": "missed, with a mean error in a change of 0.70 eV, against a bar of 0.35 and 1.42 for predicting no change", "least_change_taken_as_resolved": "0.95 eV"}}}, "warnings": ["Nothing tests how far the two crystals would react in time, or whether this interface could be grown. Other faces, endings or oxygen contents can give very different values."], "caution": "Some of these results are doubtful; see the notes after them.", "substrate": {"formula": "SnSe2", "space_group": "P-3m1", "lattice_lengths_A": [3.835, 3.835, 6.22], "face": "(0001)", "cells_in_the_ending": 1, "outer_planes_before_relaxing": "Se, Sn at 1.6 Å", "on_the_relaxed_bare_face": "each element's outermost atom lies at a depth of 0.0 Å for Se and 1.6 Å for Sn", "hse06_gap_eV": 1.27, "r2scan_rvv10_gap_without_spin_orbit_coupling_eV": 0.89, "spin_orbit_coupling_included": true, "bare_ionisation_energy_eV": 6.44, "bare_electron_affinity_eV": 5.17}, "film": {"formula": "InSe", "space_group": "P-6m2", "lattice_lengths_A": [4.026, 4.026, 16.891], "face": "(0001)", "cells_in_the_ending": 1, "outer_planes_before_relaxing": "Se, In at 1.3 Å", "on_the_relaxed_bare_face": "each element's outermost atom lies at a depth of 0.0 Å for Se and 1.4 Å for In", "note": "The lattice lengths are the unstrained crystal's, and the bare levels the strained film's.", "hse06_gap_eV": 1.1, "r2scan_rvv10_gap_without_spin_orbit_coupling_eV": 0.79, "spin_orbit_coupling_included": true, "bare_ionisation_energy_eV": 5.57, "bare_electron_affinity_eV": 4.47}, "fit": "1 cell of InSe(0001) on 1 of SnSe₂(0001), with [11-20] along [11-20], in 12.7 Å² and 28 atoms; the film is strained by −4.8% and −4.8% in the plane and +3.2% along its normal", "values": {"valence_offset_eV": 0.87, "conduction_offset_eV": 0.7, "work_of_separation_J_per_m2": 0.27, "shortest_distance_across_A": 3.76, "interface_dipole_eV": -0.0, "alignment": "staggered (type II), with the lower conduction edge in SnSe₂ and the higher valence edge in InSe"}, "standard_errors": {}, "definitions": {"valence_offset_eV": "The film's valence edge less the substrate's.", "conduction_offset_eV": "The film's conduction edge less the substrate's.", "work_of_separation_J_per_m2": "The energy to part the interface into two relaxed slabs, with the film still strained.", "shortest_distance_across_A": "The shortest distance between an atom of the substrate and one of the film.", "interface_dipole_eV": "How far joining raises the film's levels against the substrate's, from where a common vacuum level puts them."}, "search": ["the learned potential PET-MAD, with D3's dispersion, relaxed 32 placings, and has a work of separation of 0.32 J/m² for this one", "SnSe₂ ends, before relaxing and in one cell of its face, in Se, Sn at 1.6 Å", "InSe ends, before relaxing and in one cell of its face, in Se, In at 1.3 Å"], "other_endings": [], "bonding": "shortest distance across 3.76 Å (Se–Se, the film's atom first); contacts within 1.17 times their covalent radii and 0.7 Å of both atoms' shortest: none", "structure": {"cell_A": [[3.834, 0.0, 0.0], [-1.917, 3.321, 0.0], [0.0, 0.0, 71.68]], "symbols": "Se Sn Se Se Sn Se Se Sn Se Se Sn Se Se In In Se Se In In Se Se In In Se Se In In Se", "substrate_atoms": 12, "positions_from_the_learned_potential_A": [[1.92, 1.11, 7.59], [0.01, 0.0, 9.16], [0.0, 2.22, 10.73], [1.92, 1.11, 13.77], [0.0, 0.0, 15.34], [0.0, 2.21, 16.92], [1.92, 1.11, 19.99], [0.0, 0.0, 21.56], [0.0, 2.21, 23.14], [1.88, 3.25, 26.21], [-0.04, 2.14, 27.77], [1.88, 1.03, 29.34], [1.83, 0.92, 64.09], [1.83, 3.14, 62.72], [1.82, 3.13, 59.95], [1.82, 0.92, 58.58], [-0.09, 2.03, 55.38], [1.82, 0.92, 54.01], [1.83, 0.92, 51.23], [-0.09, 2.03, 49.86], [1.82, 0.92, 46.66], [1.82, 3.13, 45.29], [1.82, 3.13, 42.51], [1.82, 0.92, 41.14], [-0.09, 2.03, 37.94], [1.82, 0.92, 36.57], [1.83, 0.95, 33.8], [-0.08, 2.06, 32.44]], "relaxed_positions_A": [[1.92, 1.11, 7.59], [0.01, 0.0, 9.16], [0.0, 2.22, 10.73], [1.92, 1.11, 13.77], [0.0, 0.0, 15.34], [0.0, 2.21, 16.92], [1.92, 1.11, 19.99], [0.0, 0.0, 21.56], [0.0, 2.21, 23.14], [1.88, 3.25, 26.21], [-0.04, 2.14, 27.77], [1.88, 1.03, 29.34], [1.83, 0.92, 64.09], [1.83, 3.14, 62.72], [1.82, 3.13, 59.95], [1.82, 0.92, 58.58], [-0.09, 2.03, 55.38], [1.82, 0.92, 54.01], [1.83, 0.92, 51.23], [-0.09, 2.03, 49.86], [1.82, 0.92, 46.66], [1.82, 3.13, 45.29], [1.82, 3.13, 42.51], [1.82, 0.92, 41.14], [-0.09, 2.03, 37.94], [1.82, 0.92, 36.57], [1.83, 0.95, 33.8], [-0.08, 2.06, 32.44]], "largest_force_eV_per_A": 0.067}, "notes_on_the_results": {"warnings": ["The joined cell has rearranged, moving an atom of Sn in SnSe₂ by 2.1 Å, and another search could end elsewhere.", "Alone, the slab of SnSe₂ has rearranged, moving an atom of Se by 2.2 Å, much as in the joined cell. Its bare levels are that slab's, and the work is measured against it."]}, "run_times": ["structure search with the learned potential PET-MAD and D3 (28 atoms): 71 s on 16 vCPUs (AMD EPYC).", "r²SCAN+rVV10 potentials and edges of a bulk crystal in our DFT code, 2 runs (3 to 8 atoms): 5 to 7 s each on 16 vCPUs (AMD EPYC, Intel Xeon).", "HSE06 band edges of a bulk crystal in our DFT code, 2 runs (3 to 8 atoms): 6 to 10 s each on 16 vCPUs (AMD EPYC).", "r²SCAN+rVV10 relaxation of a slab in our DFT code, 3 runs (12 to 28 atoms): 15 to 53 s each on 16 vCPUs (AMD EPYC).", "r²SCAN+rVV10 single point of a slab in our DFT code, 3 runs (12 to 28 atoms): 18 to 72 s each on 16 vCPUs (AMD EPYC, Intel Xeon)."]}